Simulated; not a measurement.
{"material": "P6₃/mmc Ru(0001) on P-4m2 InGaP₂(100) [zincblende (110)]", "family": "metals on semiconductors and insulators", "design": {"substrate": "InGaP2", "film": "Ru", "fit": 1}, "method": "One abrupt interface between two stoichiometric slabs in vacuum, at 0 K, with the film strained to the substrate. Indices are on the axes of each space group's standard setting. Each crystal was relaxed beforehand in r²SCAN+rVV10 in VASP. The learned potential PET-MAD ranked its faces and endings, and with D3 chose the arrangement, and but for magnetic metals and some other magnets set the film's thinning and inner displacements and each slab's far face, which DFT holds as they are. r²SCAN+rVV10 in our DFT code (PAW, 480 eV, dipole correction) relaxed up to 6 Å on each side of the interface, and the same atoms of each slab alone, for up to three pairs of endings. The values are those of the pair with the highest work of separation less the cost of its two cuts, which is the potential's less what the bare slabs gain in DFT. Band edges are those of the unstrained bulk crystals in HSE06, plus any spin–orbit shift from r²SCAN in VASP, lined up by the atoms' potentials in each slab's middle, and followed to the interface along any field there.", "check_against_measurements": {"summary": "The barriers were compared with published measurements on 249 pairs, whatever face was measured and with a pair's two barriers related by its measured gap, and were 0.45 eV off for electrons and 0.53 for holes (root mean square), with the largest misses on wide gaps. Their differences between two substrates under one metal beat predicting none, though for electrons only narrowly without the gaps of over 5 eV, but those between two metals on one substrate didn't: they were 0.44 eV off against 0.38, though 70% of those measured at 0.2 eV or more had the right sign. The works were compared with those of 62 pairs, mostly from liquid drops on ceramics or glass and then raised by 28% (the median by which the solid metals' calculated surface energies exceed their liquids' measured surface tensions), and were 0.76 J/m² too high on average, most of all on nitrides, SiC and diamond, and their differences were worse than predicting none (1.04 against 0.54 J/m²). The dipole is unchecked. Where two metals' barriers were calculated to differ by 0.65 eV or more, the measured difference was typically a third of that, so a ranking of metals is the calculation's, and may not hold in real contacts. The 25 electron barriers that were calculated at 0.6 eV or less, with 1.5 eV or more for holes, were 0.5 eV too low on average. About a fifth of the library was added after this comparison: most of its magnets, ordered alloys and semimetals, every crystal of over 24 atoms, and those with Pr, Nd or a noble gas. Eleven electron barriers with those metals, seven of them Cr's, were then 0.77 eV off, or 0.43 without Cr on BN, which was 2.2 eV too low. Three more were stopped unfinished.", "properties": {"electron barrier": {"bar": "missed, with an error in a change of substrate of 0.63 eV, against a bar of 0.40 and 1.31 for predicting no change", "least_change_taken_as_resolved": "0.65 eV"}, "hole barrier": {"bar": "missed, with an error in a change of substrate of 0.80 eV, against a bar of 0.40 and 1.71 for predicting no change", "least_change_taken_as_resolved": "0.8 eV"}}, "failed": {"a barrier's change between two metals on one substrate": "an error of 0.44 eV, against a bar of 0.40 and 0.38 for predicting no change", "work of separation": "an error in a change of 1.04 J/m², against a bar of 0.45 and 0.54 for predicting no change"}}, "known_limit": "Against measurements of liquid metals on crystals with a gap, this method's works of separation did worse than predicting no change. They are those of ideal, clean faces, and can be many times the measured ones, above all on diamond, SiC and nitrides.", "warnings": ["Under this face, InGaP₂'s ordered cell has planes with unlike shares of In and Ga, where a random alloy's are alike. So its bare levels and the values belong to this ordering and ending, and needn't be the alloy's.", "InGaP₂ is a small ordered cell, which stands for a crystal whose mixed atoms are usually disordered. Its gap and band edges may differ from a random one's by a few tenths of an eV.", "Nothing tests how far the two crystals would react in time, or whether this interface could be grown. Other faces, endings or oxygen contents can give very different values."], "substrate": {"formula": "InGaP2", "space_group": "P-4m2", "lattice_lengths_A": [3.985, 3.985, 5.709], "face": "(100)", "cells_in_the_ending": 1, "outer_planes_before_relaxing": "GaP, InP at 2.0 Å", "on_the_relaxed_bare_face": "each element's outermost atom lies at a depth of 0.0 Å for P, 0.7 Å for Ga and 2.1 Å for In", "hse06_gap_eV": 1.78, "r2scan_rvv10_gap_without_spin_orbit_coupling_eV": 1.39, "spin_orbit_coupling_included": true, "bare_ionisation_energy_eV": 5.76, "bare_electron_affinity_eV": 3.98}, "film": {"formula": "Ru", "space_group": "P6_3/mmc", "lattice_lengths_A": [2.699, 2.699, 4.267], "face": "(0001)", "cells_in_the_ending": 1, "outer_planes_before_relaxing": "Ru, Ru at 2.1 Å", "note": "The lattice lengths are the unstrained crystal's, and the bare levels the strained film's.", "bare_work_function_eV": 5.15}, "fit": "11 cells of Ru(0001) on 3 of InGaP₂(100), with [5-4-10] along [011], in 68.2 Å² and 138 atoms; the film is strained by +1.8% and −3.4% in the plane and +0.6% along its normal", "values": {"electron_barrier_eV": 0.47, "hole_barrier_eV": 1.31, "work_of_separation_J_per_m2": 2.94, "shortest_distance_across_A": 2.27, "interface_dipole_eV": 0.7}, "standard_errors": {}, "definitions": {"electron_barrier_eV": "The substrate's conduction edge less the Fermi level.", "hole_barrier_eV": "The Fermi level less the substrate's valence edge.", "work_of_separation_J_per_m2": "The energy to part the interface into two relaxed slabs, with the film still strained.", "shortest_distance_across_A": "The shortest distance between an atom of the substrate and one of the film.", "interface_dipole_eV": "How far joining raises the film's levels against the substrate's, from where a common vacuum level puts them."}, "search": ["the learned potential PET-MAD, with D3's dispersion, relaxed 32 placings of 2 pairs of endings, and has a work of separation of 2.78 J/m² for this one", "InGaP₂ ends, before relaxing and in one cell of its face, in GaP, InP at 2.0 Å", "Ru ends, before relaxing and in one cell of its face, in Ru, Ru at 2.1 Å", "InGaP₂'s indices are on its ordered cell's axes, and its (100) is the (110) face of its parent zincblende"], "other_endings": ["in the same DFT with InGaP₂ ending in InP, GaP at 2.0 Å, which ranks 0.15 J/m² behind: electron barrier 0.47 eV, hole barrier 1.31 eV, dipole +1.04 eV and work of separation 2.79 J/m², with a bare ionisation energy of 5.41 eV for InGaP₂ and Ru–P nearest across (its joined cell's furthest atom, of P, moved 1.02 Å)"], "bonding": "shortest distance across 2.27 Å (Ru–P, the film's atom first); contacts within 1.17 times their covalent radii and 0.7 Å of both atoms' shortest: Ru–P 13.2 per nm² at 2.27–2.48 Å, Ru–Ga 13.2 per nm² at 2.39–2.80 Å", "structure": {"cell_A": [[3.985, 5.709, 0.0], [-7.969, 5.709, 0.0], [0.0, 0.0, 48.0]], "symbols": "In P Ga P In P Ga P In P Ga P In P Ga P In P Ga P In P Ga P In P Ga P In P Ga P In P Ga P In P Ga P In P Ga P In P Ga P In P Ga P In P Ga P In P Ga P In P Ga P In P Ga P In P Ga P Ru Ru Ru Ru Ru Ru Ru Ru Ru Ru Ru Ru Ru Ru Ru Ru Ru Ru Ru Ru Ru Ru Ru Ru Ru Ru Ru Ru Ru Ru Ru Ru Ru Ru Ru Ru Ru Ru Ru Ru Ru Ru Ru Ru Ru Ru Ru Ru Ru Ru Ru Ru Ru Ru Ru Ru Ru Ru Ru Ru Ru Ru Ru Ru Ru Ru", "substrate_atoms": 72, "positions_from_the_learned_potential_A": [[-3.99, 5.31, 7.18], [-2.0, 9.66, 6.61], [-1.99, 8.55, 8.72], [-3.98, 7.24, 8.75], [-3.98, 5.7, 10.78], [-1.99, 9.84, 10.75], [-1.99, 8.56, 12.75], [-3.98, 7.26, 12.75], [-3.98, 5.71, 14.74], [-1.99, 9.87, 14.74], [-1.99, 8.56, 16.74], [-3.98, 7.26, 16.74], [-3.98, 5.71, 18.73], [-1.99, 9.87, 18.73], [-1.99, 8.56, 20.72], [-3.98, 7.26, 20.72], [-3.98, 5.71, 22.71], [-1.99, 9.87, 22.71], [-2.0, 8.54, 24.65], [-4.0, 7.26, 24.73], [-4.01, 5.73, 26.73], [-2.0, 9.86, 26.6], [-1.89, 9.17, 28.81], [-4.4, 6.48, 29.1], [-3.99, 11.01, 7.18], [1.99, 3.95, 6.61], [-5.98, 8.55, 8.72], [0.0, 1.53, 8.75], [-3.98, 11.41, 10.78], [1.99, 4.13, 10.75], [1.99, 2.85, 12.75], [-0.0, 1.55, 12.75], [0.0, 0.0, 14.74], [1.99, 4.16, 14.74], [1.99, 2.85, 16.74], [-0.0, 1.55, 16.74], [0.0, 0.0, 18.73], [1.99, 4.16, 18.73], [1.99, 2.85, 20.72], [-0.0, 1.55, 20.72], [0.0, 0.0, 22.71], [1.99, 4.16, 22.71], [1.98, 2.85, 24.67], [0.0, 1.54, 24.73], [-0.0, 0.01, 26.75], [1.98, 4.17, 26.63], [1.88, 3.25, 28.75], [-0.37, 1.27, 28.93], [-0.01, 5.31, 7.18], [-2.0, 3.95, 6.61], [-1.99, 2.84, 8.72], [0.0, 7.24, 8.75], [0.0, 5.7, 10.78], [-1.99, 4.13, 10.75], [-1.99, 2.85, 12.75], [-0.0, 7.26, 12.75], [0.0, 5.71, 14.74], [-1.99, 4.16, 14.74], [-1.99, 2.85, 16.74], [-0.0, 7.26, 16.74], [0.0, 5.71, 18.73], [-1.99, 4.16, 18.73], [-1.99, 2.85, 20.72], [-0.0, 7.26, 20.72], [0.0, 5.71, 22.71], [-1.99, 4.16, 22.71], [-1.97, 2.85, 24.66], [0.01, 7.28, 24.71], [0.01, 5.79, 26.72], [-1.98, 4.22, 26.6], [-1.64, 3.44, 28.74], [0.02, 6.87, 29.02], [0.29, 6.98, 41.39], [1.84, 7.14, 39.32], [0.28, 6.98, 37.16], [1.83, 7.15, 35.02], [0.3, 6.96, 32.87], [1.82, 7.14, 30.43], [0.66, 4.39, 41.39], [2.2, 4.54, 39.32], [0.64, 4.38, 37.16], [2.19, 4.54, 35.04], [0.64, 4.36, 32.89], [2.2, 4.56, 30.87], [-1.52, 2.83, 41.39], [0.03, 2.98, 39.32], [-1.53, 2.83, 37.16], [0.01, 2.98, 35.02], [-1.52, 2.81, 32.84], [0.08, 2.98, 30.53], [-4.78, 9.06, 41.39], [-3.24, 9.21, 39.32], [-4.79, 9.05, 37.16], [-3.24, 9.21, 35.05], [-4.81, 9.06, 32.92], [-3.3, 9.24, 30.84], [1.02, 1.79, 41.39], [-5.41, 7.65, 39.32], [1.01, 1.79, 37.16], [-5.42, 7.65, 35.03], [0.99, 1.79, 32.88], [-5.41, 7.68, 30.77], [2.83, 5.95, 41.39], [-7.58, 6.1, 39.32], [2.82, 5.94, 37.16], [-7.59, 6.09, 35.03], [2.79, 5.98, 32.91], [-7.64, 6.06, 30.86], [-2.24, 8.02, 41.39], [-0.7, 8.17, 39.32], [-2.25, 8.02, 37.16], [-0.7, 8.16, 35.03], [-2.26, 8.02, 32.88], [-0.72, 8.17, 30.76], [-4.41, 6.47, 41.39], [-2.87, 6.62, 39.32], [-4.43, 6.46, 37.16], [-2.88, 6.62, 35.04], [-4.41, 6.45, 32.89], [-2.86, 6.6, 30.77], [-6.59, 4.91, 41.39], [-5.05, 5.06, 39.32], [-6.6, 4.9, 37.16], [-5.05, 5.06, 35.05], [-6.58, 4.89, 32.92], [-5.06, 5.03, 30.76], [-1.88, 5.43, 41.39], [-0.34, 5.58, 39.32], [-1.89, 5.42, 37.16], [-0.33, 5.58, 35.03], [-1.89, 5.43, 32.92], [-0.4, 5.52, 30.81], [-4.05, 3.87, 41.39], [-2.51, 4.02, 39.32], [-4.06, 3.86, 37.16], [-2.51, 4.01, 35.03], [-4.1, 3.86, 32.92], [-2.57, 4.05, 30.88]], "relaxed_positions_A": [[-3.99, 5.31, 7.18], [-2.0, 9.66, 6.61], [-1.99, 8.55, 8.72], [-3.98, 7.24, 8.75], [-3.98, 5.7, 10.78], [-1.99, 9.84, 10.75], [-1.99, 8.56, 12.75], [-3.98, 7.26, 12.75], [-3.98, 5.71, 14.74], [-1.99, 9.87, 14.74], [-1.99, 8.56, 16.74], [-3.98, 7.26, 16.74], [-3.98, 5.71, 18.73], [-1.99, 9.87, 18.73], [-1.99, 8.56, 20.72], [-3.98, 7.26, 20.72], [-3.98, 5.71, 22.71], [-1.99, 9.87, 22.71], [-1.99, 8.54, 24.67], [-3.99, 7.26, 24.72], [-3.99, 5.73, 26.72], [-2.0, 9.87, 26.62], [-1.84, 9.23, 28.84], [-4.37, 6.42, 29.12], [-3.99, 11.01, 7.18], [1.99, 3.95, 6.61], [-5.98, 8.55, 8.72], [0.0, 1.53, 8.75], [-3.98, 11.41, 10.78], [1.99, 4.13, 10.75], [1.99, 2.85, 12.75], [0.0, 1.55, 12.75], [0.0, 0.0, 14.74], [1.99, 4.16, 14.74], [1.99, 2.85, 16.74], [0.0, 1.55, 16.74], [0.0, 0.0, 18.73], [1.99, 4.16, 18.73], [1.99, 2.85, 20.72], [0.0, 1.55, 20.72], [0.0, 0.0, 22.71], [1.99, 4.16, 22.71], [1.98, 2.84, 24.68], [0.0, 1.52, 24.74], [-0.02, -0.0, 26.77], [1.96, 4.14, 26.65], [1.87, 3.22, 28.78], [-0.41, 1.27, 28.96], [-0.01, 5.31, 7.18], [-2.0, 3.95, 6.61], [-1.99, 2.84, 8.72], [0.0, 7.24, 8.75], [0.0, 5.7, 10.78], [-1.99, 4.13, 10.75], [-1.99, 2.85, 12.75], [0.0, 7.26, 12.75], [0.0, 5.71, 14.74], [-1.99, 4.16, 14.74], [-1.99, 2.85, 16.74], [0.0, 7.26, 16.74], [0.0, 5.71, 18.73], [-1.99, 4.16, 18.73], [-1.99, 2.85, 20.72], [0.0, 7.26, 20.72], [0.0, 5.71, 22.71], [-1.99, 4.16, 22.71], [-1.95, 2.86, 24.69], [0.03, 7.3, 24.7], [0.04, 5.82, 26.73], [-1.95, 4.23, 26.62], [-1.55, 3.53, 28.8], [0.05, 6.86, 29.06], [0.28, 6.95, 41.43], [1.82, 7.1, 39.36], [0.27, 6.94, 37.2], [1.81, 7.11, 35.03], [0.27, 6.92, 32.92], [1.83, 7.1, 30.51], [0.64, 4.36, 41.43], [2.18, 4.51, 39.36], [0.63, 4.35, 37.2], [2.18, 4.51, 35.07], [0.63, 4.34, 32.9], [2.19, 4.51, 30.88], [-1.53, 2.8, 41.43], [0.01, 2.95, 39.36], [-1.54, 2.79, 37.2], [0.0, 2.95, 35.03], [-1.56, 2.77, 32.87], [0.07, 2.94, 30.72], [-4.79, 9.03, 41.43], [-3.25, 9.18, 39.36], [-4.8, 9.02, 37.2], [-3.26, 9.18, 35.06], [-4.82, 9.03, 32.93], [-3.27, 9.19, 30.88], [1.0, 1.76, 41.43], [-5.42, 7.62, 39.36], [0.99, 1.75, 37.2], [-5.44, 7.63, 35.04], [0.99, 1.74, 32.9], [-5.4, 7.64, 30.78], [2.82, 5.91, 41.43], [-7.6, 6.06, 39.36], [2.8, 5.91, 37.2], [-7.61, 6.06, 35.06], [2.78, 5.92, 32.91], [-7.62, 6.02, 30.88], [-2.26, 7.99, 41.43], [-0.71, 8.14, 39.36], [-2.27, 7.98, 37.2], [-0.71, 8.13, 35.04], [-2.29, 7.97, 32.93], [-0.77, 8.13, 30.8], [-4.43, 6.43, 41.43], [-2.89, 6.58, 39.36], [-4.44, 6.43, 37.2], [-2.9, 6.58, 35.06], [-4.44, 6.41, 32.94], [-2.89, 6.56, 30.85], [-6.6, 4.88, 41.43], [-5.06, 5.03, 39.36], [-6.61, 4.87, 37.2], [-5.07, 5.02, 35.06], [-6.6, 4.85, 32.96], [-5.08, 5.0, 30.81], [-1.89, 5.39, 41.43], [-0.35, 5.55, 39.36], [-1.91, 5.39, 37.2], [-0.36, 5.54, 35.05], [-1.91, 5.37, 32.95], [-0.41, 5.49, 30.82], [-4.07, 3.84, 41.43], [-2.53, 3.99, 39.36], [-4.08, 3.83, 37.2], [-2.52, 3.99, 35.08], [-4.1, 3.83, 32.93], [-2.57, 4.0, 30.91]], "largest_force_eV_per_A": 0.013}, "run_times": ["structure search with the learned potential PET-MAD and D3 (138 atoms): 357 s on 16 vCPUs (AMD EPYC).", "r²SCAN+rVV10 potentials and edges of a bulk crystal in our DFT code (4 atoms): 5 s on 16 vCPUs (AMD EPYC).", "HSE06 band edges of a bulk crystal in our DFT code (4 atoms): 8 s on 16 vCPUs (AMD EPYC).", "r²SCAN+rVV10 relaxation of a slab in our DFT code, 5 runs (66 to 138 atoms): 44 to 436 s each on 16 vCPUs (AMD EPYC, Intel Xeon).", "r²SCAN+rVV10 single point of a slab in our DFT code, 2 runs (138 atoms): 177 to 283 s each on 60 vCPUs (AMD EPYC, Intel Xeon).", "r²SCAN+rVV10 single point of a slab in our DFT code, 3 runs (66 to 72 atoms): 91 to 108 s each on 16 vCPUs (AMD EPYC, Intel Xeon)."]}